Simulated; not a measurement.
{"property": "migration barrier, by several methods", "host": "AlAs", "host_structure": "zinc-blende", "defect": "interstitial B", "charge": -1, "unpaired_electrons": 0, "definition": "The highest point of the lowest path that was found on which the guest can travel without end in at least one direction, counted from the defect's lowest form (a form is a relaxed local minimum), at a fixed charge and spin. As for diffusion in equilibrium, the path needn't pass through that form, though a guest that starts there has to get out of it first. The guest may take a host atom's site while that atom stays beside it (within 3.3 Å for the lowest form, unless the path has a lower one, and about 4.7 Å on the way, or 0.3 Å more in the larger cell). It leaves out the energy to form the defect, and any trapping at others. That path is r²SCAN's, for travel in all three dimensions. A rough first look in r²SCAN tried the charges +3, +1 and −1. This one was taken as the lowest of those over part of the gap. It needn't be the stable one at a given Fermi level.", "in_every_method": "The structures are r²SCAN's, in fixed supercells on the host's r²SCAN lattice, and the other methods' values are at those. A method shares the doubts of those that it builds on. There is no zero-point, thermal or spin–orbit term, and the two functionals have no added dispersion term. The values are for supercells with no spin polarisation, and a state with opposite moments on two parts of the defect can be lower. A charged cell has a uniform background, and no correction, which would nearly cancel in a barrier.", "check_against_measurements": "The measured barriers were of guests and vacancies, mostly in silicon, all under 2.1 eV, and none of a halogen. RPA+ and CCSD(T) came no nearer than r²SCAN. The search can miss a lower form or path, which no later method would mend, and a measured barrier can include trapping or be along a harder direction.", "methods": [{"method": "r²SCAN", "program": "dft", "how": "Plane-wave PAW DFT, on the host's r²SCAN lattice, with the supercell fixed and all atoms free. Forms were relaxed from many starts and joined by climbing-image elastic bands, in r²SCAN at 420 eV, in 64 sites with 2×2×2 k-points. The search then went on from its low forms and hops in 216 sites with one mean-value k-point. In all it took 183 relaxations and 133 bands in r²SCAN. r²SCAN's barrier is from single points on the deciding structures, at 520 eV with 2×2×2 k-points. Those runs were made earlier, and aren't among the times below.", "known_error": "It missed 20 measured barriers in covalent semiconductors by 0.11 eV on average (at worst 0.75 too low).", "barrier_eV": 0.43}, {"method": "HSE06", "program": "dft", "how": "r²SCAN's value, plus the change from r²SCAN to HSE06 in self-consistent single points, in 64 sites at 520 eV with 2×2×2 k-points.", "known_error": "It missed 20 measured barriers in covalent semiconductors by 0.14 eV on average (at worst 0.76 too low).", "barrier_eV": 0.39}, {"method": "RPA+ on r²SCAN's orbitals", "program": "dft", "how": "r²SCAN's value, plus the change from r²SCAN to exact exchange with random-phase correlation and a local short-range correction, evaluated once on r²SCAN's orbitals. That is for the whole cell of 64 sites at 500 eV, without the cores' correlation, at the one k-point (½, ½, 0).", "known_error": "It missed 19 measured barriers in covalent semiconductors by 0.11 eV on average (at worst 0.78 too low). Another k-point moved its change by up to 0.24 eV in a test with a small gap, and by 0.03 or less in four others.", "doubts": ["Some of these results are doubtful; see the notes after them."], "barrier_eV": 0.38, "each_run_with_its_scf": ["14.8 minutes on 32 vCPUs, with 19 GiB", "17.8 minutes on 32 vCPUs, with 19 GiB"], "notes_on_the_results": {"doubts": ["r²SCAN's gap at that k-point is only 0.31 eV in one structure, and the RPA is unsure at small gaps."]}}, {"method": "RPA+ on HSE06's orbitals", "program": "dft", "how": "HSE06's value, plus the change from HSE06 to exact exchange with random-phase correlation and a local short-range correction, evaluated once on HSE06's orbitals. That is for the whole cell of 64 sites at 500 eV, without the cores' correlation, at the one k-point (½, ½, 0).", "known_error": "It missed 20 measured barriers in covalent semiconductors by 0.11 eV on average (at worst 0.77 too low). Other k-points moved its change by up to 0.05 eV in five hops in Si and Ge.", "barrier_eV": 0.41, "each_run_with_its_scf": ["17.9 minutes on 32 vCPUs, with 25 GiB", "18.5 minutes on 32 vCPUs, with 25 GiB"]}, {"method": "CCSD(T) embedded in RPA+", "program": "dft", "how": "The value in RPA+ on HSE06's orbitals, plus the change when coupled cluster with singles, doubles and perturbative triples replaces it for a region around the defect, in the same cell and at the same k-point. It keeps about 8 to 11 virtual natural orbitals for each occupied one, with an MP2 correction for more. The rest of the crystal stays in RPA+.", "known_error": "It missed 20 measured barriers in covalent semiconductors by 0.11 eV on average (at worst 0.73 too low). A larger region or more virtual orbitals moved it by up to 0.03 eV in five simple closed-shell hops.", "why_null": "It wasn't run, since a region of whole shells, with all the nearest neighbours of the atoms that change, would have over about 48 occupied orbitals, the limit that was set for these machines' memory.", "barrier_eV": null}], "structures": {"about": "r²SCAN's places in the smaller cell, in Å, of the atoms near the change, at the minimum and then at the saddle, where like atoms are paired by nearness. The saddle needn't lie beside the minimum, so the arrows needn't show a single hop, and an atom's periodic image may be nearer to the guest than the place that is shown.", "unit_cell_ang": [[5.678, 0.0, 0.0], [0.0, 5.678, 0.0], [0.0, 0.0, 5.678]], "supercell_ang": [[0.0, -11.356, 0.0], [-11.356, 0.0, 0.0], [0.0, 0.0, -11.356]], "atoms": ["B 0.00 0.00 0.00 → 0.38 -0.32 -0.40", "Al 1.54 -1.42 -2.64 → 1.39 -1.25 -2.23", "Al -1.42 1.54 -2.65 → -1.72 1.73 -2.91", "As 0.57 0.58 -1.80 → 0.14 1.06 -1.68", "Al -1.38 -1.38 0.54 → -1.18 -1.44 0.37", "Al 1.41 1.41 0.61 → 1.56 1.22 0.48", "As -2.84 0.02 -3.90 → -2.94 -0.02 -3.99", "As 0.02 -2.84 -3.90 → 0.06 -2.71 -3.78", "As 0.05 3.00 -3.96 → -0.02 3.08 -4.08", "As 3.00 0.05 -3.96 → 2.84 0.08 -3.81", "As -2.76 2.86 -1.03 → -2.83 2.94 -1.07", "As 2.86 -2.76 -1.03 → 2.87 -2.75 -0.96"]}, "run_times": ["r²SCAN single point, in the DFT code, 2 runs (65 atoms): 24 to 26 s each on 16 vCPUs (AMD EPYC).", "HSE06 single point, in the DFT code, 2 runs (65 atoms): 131 to 142 s each on 16 vCPUs (AMD EPYC).", "RPA+ single point on r²SCAN's orbitals, in the DFT code, 2 runs (65 atoms): 892 to 1,072 s each on 32 vCPUs (AMD EPYC).", "RPA+ single point on HSE06's orbitals, in the DFT code, 2 runs (65 atoms): 1,074 to 1,109 s each on 32 vCPUs (AMD EPYC)."]}